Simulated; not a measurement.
{"material": "P-6m2 ZrTe(10-10) on I-42d ZnSnP₂(110)", "family": "metals on semiconductors and insulators", "design": {"substrate": "ZnSnP2", "film": "ZrTe", "fit": 1}, "method": "One abrupt interface between two stoichiometric slabs in vacuum, at 0 K, with the film strained to the substrate. Indices are on the axes of each space group's standard setting. Each crystal was relaxed beforehand in r²SCAN+rVV10 in VASP. The learned potential PET-MAD ranked its faces and endings, and with D3 chose the arrangement, and but for magnetic metals and some other magnets set the film's thinning and inner displacements and each slab's far face, which DFT holds as they are. r²SCAN+rVV10 in our DFT code (PAW, 480 eV, dipole correction) relaxed up to 6 Å on each side of the interface, and the same atoms of each slab alone, for up to three pairs of endings. The values are those of the pair with the highest work of separation less the cost of its two cuts, which is the potential's less what the bare slabs gain in DFT. Band edges are those of the unstrained bulk crystals in HSE06, plus any spin–orbit shift from r²SCAN in VASP, lined up by the atoms' potentials in each slab's middle, and followed to the interface along any field there.", "check_against_measurements": {"summary": "The barriers were compared with published measurements on 249 pairs, whatever face was measured and with a pair's two barriers related by its measured gap, and were 0.45 eV off for electrons and 0.53 for holes (root mean square), with the largest misses on wide gaps. Their differences between two substrates under one metal beat predicting none, though for electrons only narrowly without the gaps of over 5 eV, but those between two metals on one substrate didn't: they were 0.44 eV off against 0.38, though 70% of those measured at 0.2 eV or more had the right sign. The works were compared with those of 62 pairs, mostly from liquid drops on ceramics or glass and then raised by 28% (the median by which the solid metals' calculated surface energies exceed their liquids' measured surface tensions), and were 0.76 J/m² too high on average, most of all on nitrides, SiC and diamond, and their differences were worse than predicting none (1.04 against 0.54 J/m²). The dipole is unchecked. Where two metals' barriers were calculated to differ by 0.65 eV or more, the measured difference was typically a third of that, so a ranking of metals is the calculation's, and may not hold in real contacts. The 25 electron barriers that were calculated at 0.6 eV or less, with 1.5 eV or more for holes, were 0.5 eV too low on average. About a fifth of the library was added after this comparison: most of its magnets, ordered alloys and semimetals, every crystal of over 24 atoms, and those with Pr, Nd or a noble gas. Eleven electron barriers with those metals, seven of them Cr's, were then 0.77 eV off, or 0.43 without Cr on BN, which was 2.2 eV too low. Three more were stopped unfinished.", "properties": {"electron barrier": {"bar": "missed, with an error in a change of substrate of 0.63 eV, against a bar of 0.40 and 1.31 for predicting no change", "least_change_taken_as_resolved": "0.65 eV"}, "hole barrier": {"bar": "missed, with an error in a change of substrate of 0.80 eV, against a bar of 0.40 and 1.71 for predicting no change", "least_change_taken_as_resolved": "0.8 eV"}}, "failed": {"a barrier's change between two metals on one substrate": "an error of 0.44 eV, against a bar of 0.40 and 0.38 for predicting no change", "work of separation": "an error in a change of 1.04 J/m², against a bar of 0.45 and 0.54 for predicting no change"}}, "known_limit": "Against measurements of liquid metals on crystals with a gap, this method's works of separation did worse than predicting no change. They are those of ideal, clean faces, and can be many times the measured ones, above all on diamond, SiC and nitrides. Our DFT code often warns that a k-mesh, which is shifted off Γ, lacks the crystal's symmetry. For 107 bulk crystals with that warning, the HSE06 gaps were within 0.1 eV of VASP's. Its effect on the slabs is untested.", "warnings": ["Nothing tests how far the two crystals would react in time, or whether this interface could be grown. Other faces, endings or oxygen contents can give very different values."], "substrate": {"formula": "ZnSnP2", "space_group": "I-42d", "lattice_lengths_A": [5.631, 5.631, 11.285], "face": "(110)", "cells_in_the_ending": 1, "outer_planes_before_relaxing": "ZnSnP₂, ZnSnP₂ at 2.1 Å", "on_the_relaxed_bare_face": "each element's outermost atom lies at a depth of 0.0 Å for P, 0.6 Å for Sn and 0.7 Å for Zn", "hse06_gap_eV": 1.72, "r2scan_rvv10_gap_without_spin_orbit_coupling_eV": 1.29, "spin_orbit_coupling_included": true, "bare_ionisation_energy_eV": 5.61, "bare_electron_affinity_eV": 3.9}, "film": {"formula": "ZrTe", "space_group": "P-6m2", "lattice_lengths_A": [3.785, 3.785, 3.873], "face": "(10-10)", "cells_in_the_ending": 1, "outer_planes_before_relaxing": "Te, Zr at 1.1 Å", "on_the_relaxed_bare_face": "each element's outermost atom lies at a depth of 0.0 Å for Te and 1.2 Å for Zr", "note": "The lattice lengths are the unstrained crystal's, and the bare levels the strained film's.", "bare_work_function_eV": 4.7}, "fit": "6 cells of ZrTe(10-10) on 2 of ZnSnP₂(110), with [0001] along [1-10], in 89.9 Å² and 144 atoms; the film is strained by +2.8% and −0.6% in the plane and −1.1% along its normal", "values": {"electron_barrier_eV": 0.76, "hole_barrier_eV": 0.95, "work_of_separation_J_per_m2": 0.51, "shortest_distance_across_A": 2.76, "interface_dipole_eV": 0.04}, "standard_errors": {}, "definitions": {"electron_barrier_eV": "The substrate's conduction edge less the Fermi level.", "hole_barrier_eV": "The Fermi level less the substrate's valence edge.", "work_of_separation_J_per_m2": "The energy to part the interface into two relaxed slabs, with the film still strained.", "shortest_distance_across_A": "The shortest distance between an atom of the substrate and one of the film.", "interface_dipole_eV": "How far joining raises the film's levels against the substrate's, from where a common vacuum level puts them."}, "search": ["the learned potential PET-MAD, with D3's dispersion, relaxed 32 placings, and has a work of separation of 0.56 J/m² for this one", "ZnSnP₂ ends, before relaxing and in one cell of its face, in ZnSnP₂, ZnSnP₂ at 2.1 Å", "ZrTe ends, before relaxing and in one cell of its face, in Te, Zr at 1.1 Å"], "other_endings": [], "bonding": "shortest distance across 2.76 Å (Te–Zn, the film's atom first); contacts within 1.17 times their covalent radii and 0.7 Å of both atoms' shortest: Te–Zn 2.2 per nm² at 2.76 Å, Te–Sn 2.2 per nm² at 2.83–2.85 Å, Zr–P 3.3 per nm² at 3.05–3.21 Å", "structure": {"cell_A": [[4.591, 6.506, 0.0], [-9.221, 6.506, 0.0], [0.0, 0.0, 48.0]], "symbols": "P Zn Sn P P Zn Sn P P Zn Sn P P Zn Sn P P Zn Sn P P Zn Sn P P Zn Sn P P Zn Sn P P Zn Sn P P Zn Sn P P Zn Sn P P Zn Sn P P Zn Sn P P Zn Sn P P Zn Sn P P Zn Sn P P Zn Sn P P Zn Sn P P Zn Sn P P Zn Sn P P Zn Sn P P Zn Sn P P Zn Sn P P Zn Sn P Zr Te Zr Te Zr Te Zr Te Zr Te Zr Te Zr Te Zr Te Zr Te Zr Te Zr Te Zr Te Zr Te Zr Te Zr Te Zr Te Zr Te Zr Te Zr Te Zr Te Zr Te Zr Te Zr Te Zr Te", "substrate_atoms": 96, "positions_from_the_learned_potential_A": [[-3.33, 7.29, 6.66], [-0.83, 3.08, 7.25], [-5.51, 6.22, 7.22], [1.23, 3.89, 6.59], [-4.7, 10.49, 8.74], [2.24, 3.29, 8.69], [-9.19, 6.5, 8.8], [-6.86, 7.43, 8.91], [1.2, 4.12, 10.7], [-5.76, 6.5, 10.83], [-1.16, 3.24, 10.82], [-3.5, 7.24, 10.9], [-6.97, 7.25, 12.71], [0.0, 0.0, 12.8], [2.3, 3.25, 12.8], [-4.57, 10.64, 12.89], [-3.42, 7.39, 14.7], [-1.16, 3.25, 14.79], [-5.77, 6.51, 14.79], [1.09, 4.0, 14.88], [-4.68, 10.5, 16.7], [2.3, 3.25, 16.78], [0.0, 0.0, 16.78], [-6.87, 7.39, 16.87], [1.19, 4.14, 18.69], [-5.77, 6.51, 18.77], [-1.16, 3.25, 18.77], [-3.52, 7.25, 18.86], [-6.97, 7.25, 20.68], [0.0, 0.0, 20.76], [2.3, 3.25, 20.76], [-4.57, 10.64, 20.85], [-3.42, 7.39, 22.67], [-1.16, 3.25, 22.75], [-5.77, 6.51, 22.75], [1.09, 4.0, 22.84], [-4.76, 10.56, 24.61], [2.22, 3.3, 24.78], [-0.07, 0.05, 24.79], [-6.94, 7.44, 24.82], [1.22, 4.16, 26.81], [-5.8, 6.49, 26.66], [-1.13, 3.26, 26.97], [-3.59, 7.26, 26.54], [-6.58, 6.97, 28.81], [-8.79, 6.3, 28.44], [-6.54, 9.42, 28.45], [-4.27, 10.44, 28.76], [-1.02, 0.79, 6.66], [-3.14, 9.59, 7.25], [1.4, 6.22, 7.22], [-1.08, 10.4, 6.59], [-2.38, 3.98, 8.74], [-0.07, 9.8, 8.69], [-2.28, 6.5, 8.8], [0.04, 7.43, 8.91], [-5.71, 4.12, 10.7], [1.15, 6.5, 10.83], [-3.48, 9.75, 10.82], [3.4, 7.24, 10.9], [-0.06, 7.25, 12.71], [-2.31, 6.51, 12.8], [-4.61, 3.25, 12.8], [-2.26, 4.14, 12.89], [-1.1, 0.88, 14.7], [-3.47, 9.76, 14.79], [1.14, 6.51, 14.79], [-1.22, 10.5, 14.88], [-2.36, 4.0, 16.7], [-4.61, 3.25, 16.78], [-2.31, 6.51, 16.78], [0.04, 7.39, 16.87], [-5.71, 4.14, 18.69], [1.14, 6.51, 18.77], [-3.47, 9.76, 18.77], [3.39, 7.25, 18.86], [-0.06, 7.25, 20.68], [-2.31, 6.51, 20.76], [-4.61, 3.25, 20.76], [-2.26, 4.14, 20.85], [-1.1, 0.88, 22.67], [-3.47, 9.76, 22.75], [1.14, 6.51, 22.75], [-1.22, 10.5, 22.84], [-2.26, 3.93, 24.75], [0.1, 9.66, 24.62], [-2.23, 6.44, 24.66], [0.12, 7.31, 24.92], [-5.76, 4.19, 26.28], [1.12, 6.53, 27.07], [-3.43, 9.73, 26.54], [3.42, 7.24, 27.0], [-0.25, 7.39, 28.88], [-2.35, 6.63, 28.32], [-0.12, 9.78, 28.27], [-2.53, 4.35, 28.85], [-4.51, 5.64, 41.41], [-4.9, 8.35, 40.77], [-2.97, 4.55, 38.57], [-3.36, 7.26, 37.47], [-4.5, 5.62, 35.28], [-4.88, 8.32, 34.15], [-2.87, 4.49, 31.86], [-3.39, 7.27, 30.76], [-2.22, 8.89, 41.41], [-7.2, 5.09, 40.77], [-0.68, 7.8, 38.57], [-5.66, 4.0, 37.47], [-2.21, 8.89, 35.27], [-7.18, 5.08, 34.14], [-0.6, 7.73, 31.84], [-5.67, 4.03, 30.82], [-7.59, 7.81, 41.41], [1.24, 4.01, 40.77], [-6.05, 6.71, 38.57], [-6.44, 9.43, 37.47], [-7.54, 7.78, 35.34], [1.23, 4.01, 34.4], [-6.09, 6.75, 31.88], [-6.6, 9.57, 31.23], [-5.29, 11.06, 41.41], [-1.05, 0.76, 40.77], [-3.75, 9.97, 38.57], [-8.73, 6.17, 37.47], [-5.25, 11.02, 35.33], [-1.06, 0.77, 34.42], [-3.78, 9.99, 31.92], [-4.33, 12.79, 31.13], [-1.44, 3.47, 41.41], [-1.83, 6.18, 40.77], [0.1, 2.38, 38.57], [-0.29, 5.09, 37.47], [-1.49, 3.5, 35.33], [-1.83, 6.18, 34.11], [0.01, 2.42, 32.35], [-0.13, 4.98, 30.89], [0.85, 6.72, 41.41], [-4.13, 2.93, 40.77], [2.4, 5.63, 38.57], [-2.58, 1.83, 37.47], [0.81, 6.75, 35.33], [-4.13, 2.92, 34.1], [2.31, 5.72, 32.36], [-2.44, 1.74, 30.9]], "relaxed_positions_A": [[-3.33, 7.29, 6.66], [-0.83, 3.08, 7.25], [-5.51, 6.22, 7.22], [1.23, 3.89, 6.59], [-4.7, 10.49, 8.74], [2.24, 3.29, 8.69], [-9.19, 6.5, 8.8], [-6.86, 7.43, 8.91], [1.2, 4.12, 10.7], [-5.76, 6.5, 10.83], [-1.16, 3.24, 10.82], [-3.5, 7.24, 10.9], [-6.97, 7.25, 12.71], [0.0, 0.0, 12.8], [2.3, 3.25, 12.8], [-4.57, 10.64, 12.89], [-3.42, 7.39, 14.7], [-1.16, 3.25, 14.79], [-5.77, 6.51, 14.79], [1.09, 4.0, 14.88], [-4.68, 10.5, 16.7], [2.3, 3.25, 16.78], [0.0, 0.0, 16.78], [-6.87, 7.39, 16.87], [1.19, 4.14, 18.69], [-5.77, 6.51, 18.77], [-1.16, 3.25, 18.77], [-3.52, 7.25, 18.86], [-6.97, 7.25, 20.68], [0.0, 0.0, 20.76], [2.3, 3.25, 20.76], [-4.57, 10.64, 20.85], [-3.42, 7.39, 22.67], [-1.16, 3.25, 22.75], [-5.77, 6.51, 22.75], [1.09, 4.0, 22.84], [-4.77, 10.56, 24.6], [2.22, 3.31, 24.79], [-0.07, 0.05, 24.79], [-6.94, 7.45, 24.82], [1.21, 4.17, 26.81], [-5.81, 6.5, 26.65], [-1.15, 3.27, 26.98], [-3.6, 7.26, 26.54], [-6.59, 6.98, 28.8], [-8.8, 6.3, 28.43], [-6.55, 9.42, 28.44], [-4.28, 10.45, 28.76], [-1.02, 0.79, 6.66], [-3.14, 9.59, 7.25], [1.4, 6.22, 7.22], [-1.08, 10.4, 6.59], [-2.38, 3.98, 8.74], [-0.07, 9.8, 8.69], [-2.28, 6.5, 8.8], [0.04, 7.43, 8.91], [-5.71, 4.12, 10.7], [1.15, 6.5, 10.83], [-3.48, 9.75, 10.82], [3.4, 7.24, 10.9], [-0.06, 7.25, 12.71], [-2.31, 6.51, 12.8], [-4.61, 3.25, 12.8], [-2.26, 4.14, 12.89], [-1.1, 0.88, 14.7], [-3.47, 9.76, 14.79], [1.14, 6.51, 14.79], [-1.22, 10.5, 14.88], [-2.36, 4.0, 16.7], [-4.61, 3.25, 16.78], [-2.31, 6.51, 16.78], [0.04, 7.39, 16.87], [-5.71, 4.14, 18.69], [1.14, 6.51, 18.77], [-3.47, 9.76, 18.77], [3.39, 7.25, 18.86], [-0.06, 7.25, 20.68], [-2.31, 6.51, 20.76], [-4.61, 3.25, 20.76], [-2.26, 4.14, 20.85], [-1.1, 0.88, 22.67], [-3.47, 9.76, 22.75], [1.14, 6.51, 22.75], [-1.22, 10.5, 22.84], [-2.26, 3.92, 24.75], [0.1, 9.67, 24.63], [-2.23, 6.44, 24.67], [0.12, 7.32, 24.92], [-5.76, 4.2, 26.29], [1.11, 6.54, 27.08], [-3.43, 9.73, 26.53], [3.4, 7.23, 26.99], [-0.26, 7.4, 28.88], [-2.36, 6.63, 28.33], [-0.13, 9.78, 28.29], [-2.54, 4.36, 28.86], [-4.5, 5.63, 41.43], [-4.89, 8.34, 40.79], [-2.96, 4.54, 38.6], [-3.35, 7.25, 37.49], [-4.48, 5.61, 35.3], [-4.86, 8.31, 34.2], [-2.85, 4.49, 31.93], [-3.36, 7.25, 30.83], [-2.21, 8.89, 41.43], [-7.19, 5.09, 40.79], [-0.66, 7.79, 38.6], [-5.64, 4.0, 37.49], [-2.19, 8.87, 35.3], [-7.16, 5.07, 34.19], [-0.57, 7.71, 31.89], [-5.65, 4.01, 30.89], [-7.57, 7.8, 41.43], [1.26, 4.0, 40.79], [-6.03, 6.71, 38.6], [-6.42, 9.42, 37.49], [-7.53, 7.77, 35.36], [1.25, 4.0, 34.43], [-6.05, 6.73, 31.95], [-6.55, 9.54, 31.27], [-5.28, 11.05, 41.43], [-1.04, 0.75, 40.79], [-3.74, 9.96, 38.6], [-8.72, 6.17, 37.49], [-5.23, 11.01, 35.36], [-1.04, 0.75, 34.45], [-3.75, 9.96, 31.99], [-4.28, 12.75, 31.19], [-1.43, 3.46, 41.43], [-1.82, 6.17, 40.79], [0.11, 2.37, 38.6], [-0.27, 5.08, 37.49], [-1.47, 3.49, 35.35], [-1.81, 6.17, 34.15], [0.05, 2.39, 32.38], [-0.12, 4.96, 30.96], [0.87, 6.72, 41.43], [-4.11, 2.92, 40.79], [2.41, 5.62, 38.6], [-2.57, 1.83, 37.49], [0.83, 6.74, 35.36], [-4.11, 2.91, 34.15], [2.35, 5.69, 32.39], [-2.41, 1.73, 30.98]], "largest_force_eV_per_A": 0.016}, "run_times": ["structure search with the learned potential PET-MAD and D3 (144 atoms): 315 s on 16 vCPUs (AMD EPYC).", "r²SCAN+rVV10 potentials and edges of a bulk crystal in our DFT code (8 atoms): 7 s on 16 vCPUs (AMD EPYC).", "HSE06 band edges of a bulk crystal in our DFT code (8 atoms): 9 s on 16 vCPUs (AMD EPYC).", "r²SCAN+rVV10 relaxation of a slab in our DFT code, 3 runs (48 to 144 atoms): 81 to 646 s each on 16 vCPUs (Intel Xeon).", "r²SCAN+rVV10 single point of a slab in our DFT code (144 atoms): 288 s on 60 vCPUs (Intel Xeon).", "r²SCAN+rVV10 single point of a slab in our DFT code, 2 runs (48 to 96 atoms): 63 to 144 s each on 16 vCPUs (Intel Xeon)."]}